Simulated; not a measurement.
{"material": "Fm-3m NbN(100) on P2₁/c NdSe₂(100)", "family": "metals on semiconductors and insulators", "design": {"substrate": "NdSe2", "film": "NbN", "fit": 1}, "method": "One abrupt interface between two stoichiometric slabs in vacuum, at 0 K, with the film strained to the substrate. Indices are on the axes of each space group's standard setting. Each crystal was relaxed beforehand in r²SCAN+rVV10 in VASP. The learned potential PET-MAD ranked its faces and endings, and with D3 chose the arrangement, and but for magnetic metals and some other magnets set the film's thinning and inner displacements and each slab's far face, which DFT holds as they are. r²SCAN+rVV10 in our DFT code (PAW, 480 eV, dipole correction) relaxed up to 6 Å on each side of the interface, and the same atoms of each slab alone, for up to three pairs of endings. The values are those of the pair with the highest work of separation less the cost of its two cuts, which is the potential's less what the bare slabs gain in DFT. Band edges are those of the unstrained bulk crystals in HSE06, plus any spin–orbit shift from r²SCAN in VASP, lined up by the atoms' potentials in each slab's middle, and followed to the interface along any field there.", "check_against_measurements": {"summary": "The barriers were compared with published measurements on 249 pairs, whatever face was measured and with a pair's two barriers related by its measured gap, and were 0.45 eV off for electrons and 0.53 for holes (root mean square), with the largest misses on wide gaps. Their differences between two substrates under one metal beat predicting none, though for electrons only narrowly without the gaps of over 5 eV, but those between two metals on one substrate didn't: they were 0.44 eV off against 0.38, though 70% of those measured at 0.2 eV or more had the right sign. The works were compared with those of 62 pairs, mostly from liquid drops on ceramics or glass and then raised by 28% (the median by which the solid metals' calculated surface energies exceed their liquids' measured surface tensions), and were 0.76 J/m² too high on average, most of all on nitrides, SiC and diamond, and their differences were worse than predicting none (1.04 against 0.54 J/m²). The dipole is unchecked. Where two metals' barriers were calculated to differ by 0.65 eV or more, the measured difference was typically a third of that, so a ranking of metals is the calculation's, and may not hold in real contacts. The 25 electron barriers that were calculated at 0.6 eV or less, with 1.5 eV or more for holes, were 0.5 eV too low on average. About a fifth of the library was added after this comparison: most of its magnets, ordered alloys and semimetals, every crystal of over 24 atoms, and those with Pr, Nd or a noble gas. Eleven electron barriers with those metals, seven of them Cr's, were then 0.77 eV off, or 0.43 without Cr on BN, which was 2.2 eV too low. Three more were stopped unfinished.", "properties": {"electron barrier": {"bar": "missed, with an error in a change of substrate of 0.63 eV, against a bar of 0.40 and 1.31 for predicting no change", "least_change_taken_as_resolved": "0.65 eV"}, "hole barrier": {"bar": "missed, with an error in a change of substrate of 0.80 eV, against a bar of 0.40 and 1.71 for predicting no change", "least_change_taken_as_resolved": "0.8 eV"}}, "failed": {"a barrier's change between two metals on one substrate": "an error of 0.44 eV, against a bar of 0.40 and 0.38 for predicting no change", "work of separation": "an error in a change of 1.04 J/m², against a bar of 0.45 and 0.54 for predicting no change"}}, "known_limit": "Against measurements of liquid metals on crystals with a gap, this method's works of separation did worse than predicting no change. They are those of ideal, clean faces, and can be many times the measured ones, above all on diamond, SiC and nitrides.", "warnings": ["The 4f electrons of Nd are held in the core, as for a trivalent atom, by pslibrary's PAW files with an added f projector that was set by agreement with VASP.", "In real NdSe₂, 4f levels can lie inside this gap, which may then be narrower, and neither code has them.", "Nothing tests how far the two crystals would react in time, or whether this interface could be grown. Other faces, endings or oxygen contents can give very different values."], "caution": "Some of these results are doubtful; see the notes after them.", "substrate": {"formula": "NdSe2", "space_group": "P2_1/c", "lattice_lengths_A": [8.487, 4.184, 8.402], "face": "(100)", "cells_in_the_ending": 1, "outer_planes_before_relaxing": "Se₂, Nd₂ at 0.8 Å", "on_the_relaxed_bare_face": "each element's outermost atom lies at a depth of 0.0 Å for Se and 0.9 Å for Nd", "hse06_gap_eV": 0.44, "r2scan_rvv10_gap_without_spin_orbit_coupling_eV": 0.17, "spin_orbit_coupling_included": true, "bare_ionisation_energy_eV": 5.45, "bare_electron_affinity_eV": 5.0}, "film": {"formula": "NbN", "space_group": "Fm-3m", "lattice_lengths_A": [4.404, 4.404, 4.404], "face": "(100)", "cells_in_the_ending": 1, "outer_planes_before_relaxing": "NbN, NbN at 2.2 Å", "on_the_relaxed_bare_face": "each element's outermost atom lies at a depth of 0.0 Å for N and 0.5 Å for Nb", "note": "The lattice lengths are the unstrained crystal's, and the bare levels the strained film's.", "bare_work_function_eV": 3.67}, "fit": "4 cells of NbN(100) on 1 of NdSe₂(100), with [001] along [010], in 35.2 Å² and 84 atoms; the film is strained by −4.6% and −5.0% in the plane and +1.9% along its normal", "values": {"electron_barrier_eV": -0.15, "hole_barrier_eV": 0.6, "work_of_separation_J_per_m2": 0.98, "shortest_distance_across_A": 2.78, "interface_dipole_eV": -1.17}, "standard_errors": {"electron_barrier_eV": 0.2, "hole_barrier_eV": 0.2, "interface_dipole_eV": 0.2}, "definitions": {"electron_barrier_eV": "The substrate's conduction edge less the Fermi level.", "hole_barrier_eV": "The Fermi level less the substrate's valence edge.", "work_of_separation_J_per_m2": "The energy to part the interface into two relaxed slabs, with the film still strained.", "shortest_distance_across_A": "The shortest distance between an atom of the substrate and one of the film.", "interface_dipole_eV": "How far joining raises the film's levels against the substrate's, from where a common vacuum level puts them.", "standard_errors": "Rough allowances for tied endings, a field in a slab, charge in r²SCAN's bands or a semimetal's gap on the k-mesh. They aren't statistical, and leave out the method's own error."}, "search": ["the learned potential PET-MAD, with D3's dispersion, relaxed 32 placings, and has a work of separation of 1.18 J/m² for this one", "NdSe₂ ends, before relaxing and in one cell of its face, in Se₂, Nd₂ at 0.8 Å", "NbN ends, before relaxing and in one cell of its face, in NbN, NbN at 2.2 Å", "the potential has no spin, and was given La in place of Nd"], "other_endings": [], "bonding": "shortest distance across 2.78 Å (Nb–Se, the film's atom first); contacts within 1.17 times their covalent radii and 0.7 Å of both atoms' shortest: Nb–Se 5.7 per nm² at 2.78 Å, Nb–Nd 5.7 per nm² at 4.01–4.12 Å", "structure": {"cell_A": [[4.184, 0.0, 0.0], [0.0, 8.402, 0.0], [0.0, 0.0, 51.2]], "symbols": "Se Se Nd Nd Se Se Se Se Nd Nd Se Se Se Se Nd Nd Se Se Se Se Nd Nd Se Se Se Se Nd Nd Se Se Se Se Nd Nd Se Se Nb N Nb N Nb N Nb N Nb N Nb N Nb N Nb N Nb N Nb N Nb N Nb N Nb N Nb N Nb N Nb N Nb N Nb N Nb N Nb N Nb N Nb N Nb N Nb N", "substrate_atoms": 36, "positions_from_the_learned_potential_A": [[1.09, 7.31, 6.65], [1.0, 3.11, 6.64], [3.27, 5.23, 7.52], [3.01, 1.03, 7.52], [1.33, 5.15, 9.86], [0.76, 0.95, 9.86], [2.86, 3.17, 9.89], [3.42, 7.38, 9.89], [0.92, 3.1, 12.26], [1.17, 7.3, 12.26], [3.11, 1.01, 13.05], [3.17, 5.22, 13.05], [1.07, 7.32, 15.29], [1.02, 3.12, 15.29], [3.26, 5.23, 16.08], [3.02, 1.03, 16.08], [1.34, 5.16, 18.39], [0.76, 0.96, 18.39], [2.85, 3.19, 18.43], [3.43, 7.39, 18.43], [0.92, 3.11, 20.74], [1.17, 7.32, 20.74], [3.11, 1.03, 21.54], [3.17, 5.23, 21.54], [1.07, 7.33, 23.77], [1.02, 3.13, 23.77], [3.26, 5.25, 24.57], [3.02, 1.05, 24.57], [1.35, 5.19, 26.96], [0.74, 0.99, 26.96], [2.93, 3.18, 26.98], [3.34, 7.38, 26.98], [0.94, 3.11, 29.19], [1.15, 7.31, 29.19], [3.11, 1.02, 30.24], [3.16, 5.22, 30.24], [1.02, 1.01, 44.22], [3.12, 1.01, 44.56], [3.11, 1.02, 42.29], [1.02, 1.01, 42.01], [1.01, 1.02, 39.81], [3.1, 1.02, 39.81], [3.11, 0.96, 37.69], [1.02, 1.08, 37.4], [1.02, 1.06, 35.11], [3.11, 0.96, 35.39], [3.11, 1.02, 33.04], [1.02, 1.02, 32.87], [1.02, 5.21, 44.22], [3.12, 5.21, 44.56], [3.11, 5.22, 42.29], [1.02, 5.22, 42.01], [1.01, 5.22, 39.81], [3.1, 5.22, 39.81], [3.11, 5.16, 37.69], [1.01, 5.28, 37.4], [1.02, 5.26, 35.11], [3.11, 5.16, 35.39], [3.12, 5.22, 33.04], [1.03, 5.22, 32.87], [3.12, 3.11, 44.22], [1.02, 3.11, 44.56], [1.02, 3.12, 42.29], [3.11, 3.12, 42.01], [3.11, 3.12, 39.81], [1.01, 3.12, 39.81], [1.01, 3.18, 37.7], [3.11, 3.06, 37.4], [3.11, 3.06, 35.11], [1.02, 3.17, 35.35], [1.02, 3.12, 33.17], [3.12, 3.12, 32.87], [3.12, 7.31, 44.22], [1.02, 7.32, 44.56], [1.02, 7.32, 42.29], [3.11, 7.32, 42.01], [3.11, 7.32, 39.81], [1.01, 7.32, 39.81], [1.01, 7.38, 37.7], [3.1, 7.26, 37.4], [3.11, 7.26, 35.11], [1.02, 7.37, 35.35], [1.02, 7.33, 33.17], [3.11, 7.32, 32.87]], "relaxed_positions_A": [[1.09, 7.31, 6.65], [1.0, 3.11, 6.64], [3.27, 5.23, 7.52], [3.01, 1.03, 7.52], [1.33, 5.15, 9.86], [0.76, 0.95, 9.86], [2.86, 3.17, 9.89], [3.42, 7.38, 9.89], [0.92, 3.1, 12.26], [1.17, 7.3, 12.26], [3.11, 1.01, 13.05], [3.17, 5.22, 13.05], [1.07, 7.32, 15.29], [1.02, 3.12, 15.29], [3.26, 5.23, 16.08], [3.02, 1.03, 16.08], [1.34, 5.16, 18.39], [0.76, 0.96, 18.39], [2.85, 3.19, 18.43], [3.43, 7.39, 18.43], [0.92, 3.11, 20.74], [1.17, 7.32, 20.74], [3.11, 1.03, 21.54], [3.17, 5.23, 21.54], [1.07, 7.33, 23.77], [1.02, 3.13, 23.77], [3.26, 5.25, 24.57], [3.02, 1.05, 24.57], [1.34, 5.16, 26.87], [0.76, 1.15, 26.88], [3.17, 3.13, 26.9], [3.1, 7.36, 26.87], [1.07, 3.16, 29.1], [1.02, 7.35, 28.99], [3.11, 1.04, 30.04], [3.17, 5.26, 30.04], [1.06, 1.05, 44.48], [3.15, 1.05, 44.81], [3.14, 1.05, 42.55], [1.05, 1.05, 42.27], [1.05, 1.05, 40.07], [3.14, 1.05, 40.07], [3.14, 1.05, 37.86], [1.05, 1.05, 37.24], [1.05, 1.05, 35.01], [3.14, 1.05, 35.26], [3.13, 1.05, 32.82], [1.04, 1.06, 32.64], [1.06, 5.25, 44.48], [3.15, 5.25, 44.81], [3.14, 5.25, 42.55], [1.05, 5.25, 42.27], [1.05, 5.26, 40.07], [3.14, 5.25, 40.07], [3.14, 5.25, 37.86], [1.05, 5.25, 37.24], [1.05, 5.25, 35.01], [3.14, 5.26, 35.26], [3.14, 5.26, 32.82], [1.05, 5.26, 32.63], [3.15, 3.15, 44.48], [1.06, 3.15, 44.81], [1.05, 3.15, 42.55], [3.14, 3.15, 42.27], [3.14, 3.15, 40.07], [1.05, 3.15, 40.07], [1.05, 3.15, 37.85], [3.14, 3.15, 37.24], [3.14, 3.16, 35.01], [1.05, 3.15, 35.35], [1.05, 3.16, 33.11], [3.14, 3.16, 32.62], [3.15, 7.35, 44.48], [1.06, 7.35, 44.81], [1.05, 7.36, 42.55], [3.14, 7.35, 42.27], [3.14, 7.36, 40.07], [1.05, 7.36, 40.07], [1.05, 7.36, 37.85], [3.14, 7.36, 37.24], [3.14, 7.36, 35.01], [1.05, 7.35, 35.35], [1.05, 7.36, 33.11], [3.14, 7.36, 32.62]], "largest_force_eV_per_A": 0.069}, "notes_on_the_results": {"warnings": ["The Fermi level has reached r²SCAN's own conduction band, whose carriers hold it back, so the barriers are less sure. The edges are read just behind the relaxed atoms.", "A negative barrier's size isn't reliable, since the edges were corrected after the charge had settled, and the k-mesh misses the band's extremum. It means that there is little or no barrier, and that the other is about the gap.", "In the joined cell, through much of the slab of NbN, some distances between neighbours have changed by about 0.5 Å beyond any strain, so it may no longer have the structure that is named."]}, "run_times": ["structure search with the learned potential PET-MAD and D3 (84 atoms): 164 s on 16 vCPUs (AMD EPYC).", "r²SCAN+rVV10 potentials and edges of a bulk crystal in our DFT code (12 atoms): 17 s on 16 vCPUs (AMD EPYC).", "HSE06 band edges of a bulk crystal in our DFT code (12 atoms): 132 s on 16 vCPUs (Intel Xeon).", "r²SCAN+rVV10 relaxation of a slab in our DFT code, 4 runs (36 to 84 atoms): 78 to 479 s each on 16 vCPUs (AMD EPYC, Intel Xeon).", "r²SCAN+rVV10 single point of a slab in our DFT code, 3 runs (36 to 84 atoms): 50 to 189 s each on 16 vCPUs (AMD EPYC)."]}